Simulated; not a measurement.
{"formula": "Y5GaS9", "space_group": "P-1", "property": "effective masses", "method": {"name": "r²SCAN+rVV10 without spin–orbit coupling or phonons, as the bare bands' conductivity masses, averaged over each edge's carriers at 300 K", "program": "The DFT code and BoltzTraP2 26.3.1", "known_error": "In our tests against HSE06 with spin–orbit coupling, r²SCAN's mean masses were 8% off for the electrons of 12 semiconductors and 13% off for the holes of nine, which were mostly too light."}, "notes": ["A carrier's mass is the harmonic mean over directions.", "The distance to the next band is the least at one k-point, among the states within 0.1 eV of the edge.", "Coordinates of k are in the reciprocal axes of the conventional cell.", "The remaining notes are on the crystal's structure and ground state.", "The gap in r²SCAN+rVV10 is typically 20 to 30% too narrow, by our tests."], "structure": {"cell": {"a": 7.938, "b": 10.174, "c": 10.308, "alpha": 106.14, "beta": 100.08, "gamma": 101.85}, "sites": [["Y", "2i", 0.0372, 0.1953, 0.4577], ["Y", "2i", 0.1359, 0.8557, 0.2214], ["Y", "2i", 0.2486, 0.4883, 0.0144], ["Y", "2i", 0.3118, 0.8191, 0.8756], ["Y", "2i", 0.3624, 0.1571, 0.7641], ["Ga", "2i", 0.379, 0.5963, 0.474], ["S", "2i", 0.0509, 0.6675, 0.9567], ["S", "2i", 0.0888, 0.9793, 0.813], ["S", "2i", 0.1406, 0.3228, 0.7382], ["S", "2i", 0.1927, 0.659, 0.606], ["S", "2i", 0.2279, 0.0036, 0.4929], ["S", "2i", 0.3323, 0.3528, 0.3995], ["S", "2i", 0.3484, 0.6772, 0.2839], ["S", "2i", 0.4171, 0.9919, 0.1534], ["S", "2i", 0.4812, 0.334, 0.0371]], "relaxed_in": "r²SCAN+rVV10", "starting_structure": "a guess, made by putting other elements into another crystal's structure, and relaxing or resizing it with learned potentials"}, "values": {"electron_mass_mₑ": 0.7, "electron_masses_by_direction_mₑ": {"at 8° from a": 0.51, "at 13° from b": 0.72, "at 9° from the normal to the ab plane": 1.0}, "electron_density_of_states_mass_mₑ": 1.3, "effective_density_of_conduction_states_at_300_K_per_cm3": 3.6e+19, "conduction_bottom_at": "zone-boundary point k = (0, 0.5, −0.5)", "distance_to_the_next_conduction_band_eV": 0.08, "hole_mass_mₑ": 1.5, "hole_masses_by_direction_mₑ": {"at 15° from the normal to the ac plane": 0.72, "at 15° from [101]": 2.4, "at 20° from [10−1]": 5.2}, "hole_density_of_states_mass_mₑ": 1.7, "effective_density_of_valence_states_at_300_K_per_cm3": 5.6e+19, "valence_top_at": "Γ", "distance_to_the_next_valence_band_eV": 0.05}, "ground_state": {"method": "r²SCAN+rVV10", "program": "dft", "energy_above_hull_meV_per_atom": 30, "magnetic_order": "none"}, "run_times": {"this_property": ["r²SCAN+rVV10 single point with band energies, 6 runs (30 atoms, 12 k-points): from 18 s (bands at 34 k-points) to 67 s (bands at 320 k-points) on 16 vCPUs (AMD EPYC), summing to 4.4 min.", "BoltzTraP2, band interpolation and Boltzmann transport (30 atoms, 9 bands, 598 irreducible k-points): 22 s on 4 vCPUs (AMD EPYC).", "Together these used 72 vCPU-minutes."]}}